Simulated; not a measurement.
{"formula": "Ca2BiSb2", "space_group": "Immm", "property": "relaxed structure and formation energy", "method": {"name": "r²SCAN+rVV10", "program": "dft"}, "notes": ["A learned potential took the relaxation's first steps, and DFT finished it. No distortion of lower symmetry was looked for, except any that an order of spins or orbitals brings, so the crystal may be unstable against one.", "The hull is built from a list of measured and predicted phases of these elements, in the same method. Most of those were relaxed by a learned potential and then loosely by DFT, which in a few left the potential's cell as it was.", "Without spin–orbit coupling, which lowers free atoms of Tl, Pb, Bi and Po, the cohesive energy is too high.", "The states at the Fermi level are averaged over about 0.1 eV.", "The formation energy is relative to fcc Ca, rhombohedral Bi and rhombohedral Sb.", "Our list of phases has no other structure of this formula, so none was compared."], "values": {"formation_energy_eV_per_atom": -0.829, "energy_above_hull_meV_per_atom": 43, "cohesive_energy_eV_per_atom": 3.34, "band_gap_eV": 0.0, "states_at_fermi_level_per_eV_per_atom": 0.44, "unenhanced_sommerfeld_coefficient_mJ_per_K2_per_mol_of_atoms": 1.03, "density_g_per_cm3": 5.9, "volume_Å3_per_atom": 30.0, "magnetic_order": "none", "formation_energy_with_spin_orbit_eV_per_atom": -0.83, "band_gap_with_spin_orbit_eV": 0.0, "states_at_fermi_level_with_spin_orbit_per_eV_per_atom": 0.4, "dimensions_of_bonding": 3, "is_polar": false, "nearest_neighbours_Å": {"Sb–Sb": 3.08, "Bi–Sb": 3.18, "Ca–Sb": 3.31}, "neighbours": {"Ca": "6 Sb (4 at 3.31 and 2 at 3.42 Å) and 2 Bi at 3.31 Å", "Bi": "4 Sb at 3.18 Å and 4 Ca at 3.31 Å", "Sb": "1 Sb at 3.08 Å, 2 Bi at 3.18 Å and 6 Ca (4 at 3.31 and 2 at 3.42 Å)"}, "shortest_distances_of_other_pairs_Å": {"Ca–Ca": 3.93}, "lowest_mixture_of_other_formulas": [{"formula": "CaSb", "space_group": "P-62m", "share_of_atoms": 0.8, "formation_energy_eV_per_atom": -1.09, "structure_is_by_analogy": true}, {"formula": "Bi", "share_of_atoms": 0.2}], "energy_above_that_mixture_meV_per_atom": 43}, "structure": {"cell": {"a": 4.344, "b": 7.732, "c": 8.934}, "sites": [["Ca", "4i", 0, 0, 0.2798], ["Bi", "2b", 0, 0.5, 0.5], ["Sb", "4g", 0, 0.3011, 0]], "relaxed_in": "r²SCAN+rVV10", "before_relaxation": {"source": "a guess, made by putting other elements into another crystal's structure, and relaxing or resizing it with learned potentials", "space_group": "Immm", "cell": {"a": 4.412, "b": 7.74, "c": 8.901}, "sites": [["Ca", "4i", 0, 0, 0.2806], ["Bi", "2b", 0, 0.5, 0.5], ["Sb", "4g", 0, 0.2997, 0]]}}, "notes_on_the_results": {"notes": ["The values with spin–orbit coupling rest on a further run, with no atom moved. All the others leave it out. The coupling's change in the states at the Fermi level is only rough, above all near a band's edge, since its tetrahedra aren't corrected for the bands' curvature.", "The relaxed crystal is itself among the listed phases, one built by analogy with a form of Ba₂BiSb₂.", "No moments survive from a start with parallel spins."], "on_the_method": {"known_error": "On compounds with a large volume per atom in our tests, it missed measured formation enthalpies by 0.06 eV per atom and volumes by 1.7% on average. Its competing phases and elements may have used any of our builds. Put on one zero, their energies agreed within 0.13 meV per atom in nine of ten, but about one magnetic run in fifty ended in another state."}}, "run_times": {"relaxation_and_ground_state": ["The learned potential PET-MAD, first guess at the structure, which DFT may not use (5 atoms): 9 s on 4 vCPUs (AMD EPYC).", "r²SCAN+rVV10 single point, 4 runs (5 atoms): from 10 s (256 k-points, light settings) to 17 s (256 k-points, spin-polarised, light settings) on 4 vCPUs (Intel Xeon), summing to 53 s.", "r²SCAN+rVV10 relaxation, 2 runs (5 atoms): 7 s (288 k-points, 5 steps) and 12 s (576 k-points, 4 steps) on 16 vCPUs.", "r²SCAN+rVV10 single point with band energies (5 atoms, 375 k-points, bands at 286 k-points): 6 s on 16 vCPUs (AMD EPYC).", "r²SCAN+rVV10 single point with density of states (5 atoms, 144 k-points, 1,152-point k-mesh for the density of states): 21 s on 4 vCPUs (Intel Xeon).", "r²SCAN+rVV10+SOC single point with density of states (5 atoms, 144 k-points, 1,152-point k-mesh for the density of states): 14 s on 16 vCPUs (AMD EPYC).", "Together these used 16 vCPU-minutes."]}}